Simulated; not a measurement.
{"formula": "Hf4Pd15Al", "space_group": "P4/mmm", "property": "plasma frequency and Fermi velocity", "method": {"name": "r²SCAN", "program": "The DFT code and BoltzTraP2 26.3.1", "known_error": "In our tests on 28 metals, its plasma frequencies missed the measured ones by 13% in the median and were mostly too high, most of all in the magnets Fe and FeSn, at 1.7 and 2.6 times the measured."}, "notes": ["BoltzTraP2 interpolated the bands from 1197 irreducible k-points. The sums over the Fermi surface are at 300 K, without spin–orbit coupling. The plasma frequency is Drude's, unscreened. All electrons are taken to have one mean free path λ, which isn't calculated. Correlations that make electrons heavier are left out."], "values": {"plasma_frequency_eV": 2.58, "rms_fermi_velocity_1e5_m_per_s": 6.96, "resistivity_times_mean_free_path_1e-16_ohm_m2": 54.6, "lowest_plasma_frequency_eV": 2.11, "highest_plasma_frequency_eV": 2.79, "resistivity_times_mean_free_path_along_best_axis_1e-16_ohm_m2": 45.1, "resistivity_times_mean_free_path_along_worst_axis_1e-16_ohm_m2": 93.6}, "structure": {"cell": {"a": 3.964, "c": 19.757}, "sites": [["Hf", "2g", 0, 0, 0.1935], ["Hf", "2g", 0, 0, 0.398], ["Pd", "1c", 0.5, 0.5, 0], ["Pd", "2e", 0, 0.5, 0.5], ["Pd", "2h", 0.5, 0.5, 0.1979], ["Pd", "2h", 0.5, 0.5, 0.3996], ["Pd", "4i", 0, 0.5, 0.0966], ["Pd", "4i", 0, 0.5, 0.2986], ["Al", "1a", 0, 0, 0]], "relaxed_in": "r²SCAN", "starting_structure": "a guess, made by putting other elements into another crystal's structure, and relaxing or resizing it with learned potentials"}, "ground_state": {"method": "r²SCAN", "program": "dft", "energy_above_hull_meV_per_atom": 0, "magnetic_order": "none"}, "notes_on_the_results": {"notes": ["The plasma frequency is 2.79 eV in the ab plane and 2.11 along c, with a root mean square of 2.58. On their own k-mesh, these sums have 0.082 states per eV and atom at the Fermi level.", "The resistivity times λ is 45.1 × 10⁻¹⁶ Ω m² in the ab plane and 93.6 along c, with a harmonic mean of 54.6."]}, "run_times": {"this_property": ["r²SCAN single point with band energies, 11 runs (20 atoms, 144 k-points): from 14 s (bands at 44 k-points) to 2.0 min (bands at 320 k-points) on 16 vCPUs, summing to 14 min.", "BoltzTraP2, band interpolation and Boltzmann transport, 5 runs (20 atoms, 9 bands): from 5 s (44 irreducible k-points) to 21 s (1,197 irreducible k-points) on 4 vCPUs (AMD EPYC), summing to 54 s.", "Together these used 3.8 vCPU-hours."]}}